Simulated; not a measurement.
{"series": "Adsorption of the fluorocarbons on bare hexagonal La₂O₃(0001)", "what_changes": "the carbon frame", "about": "These values are gathered from the members' own records, and the series may have further members that aren't given here. A pair of members is compared in the methods that have both. The methods disagree on it if two put it in opposite orders, each by more than any stated margin, and it's otherwise too close to tell if one is within that margin. Signs are counted likewise. A percentage is null where the mean size is within the margin. Agreement between methods doesn't show that they're right.", "quantities": [{"quantity": "adsorption energy, in eV", "methods_and_checks": ["Plane-wave PAW DFT, with one adsorbate in a periodic slab's cell. A learned potential proposed the poses, r²SCAN+rVV10 relaxed the best, and the other functionals took its lowest structure, which they relaxed again on metals and left as it was elsewhere, so another form may be lower in them. Each value is for the lowest structure found in which the adsorbate stays whole, counted from the clean slab and the free adsorbate, and is negative for binding. A member that reacted in every start, or in effect in its lowest structure, is missing. Reactions weren't searched for and no barrier was calculated, so a member with no remark on a lower product may be only metastable too. Members can also differ in their cell, as each one's coverage shows, and unlike surfaces in their slab's thickness and in how fully they're ended."], "members": [{"member": "CF4", "note": "0.8 per nm²; F bonded to the surface's La at 2.96 Å; its class is unchecked against measurements", "r²SCAN+rVV10": -0.29, "rev-vdW-DF2": -0.18, "RPBE-D3": -0.12, "HSE06-D3": -0.24, "ωB97M-V": -0.27}, {"member": "C4F6", "note": "0.8 per nm²; C bonded to the surface's La at 2.66 Å; the search also met a lower product of a reaction, at -5.52 eV in r²SCAN+rVV10; its class is unchecked against measurements", "r²SCAN+rVV10": -1.98, "rev-vdW-DF2": -1.54, "RPBE-D3": -1.1, "HSE06-D3": -1.92, "ωB97M-V": -1.99}, {"member": "C4F8", "note": "0.8 per nm²; F bonded to the surface's La at 2.99 Å; its class is unchecked against measurements", "r²SCAN+rVV10": -0.59, "rev-vdW-DF2": -0.39, "RPBE-D3": -0.26, "HSE06-D3": -0.51, "ωB97M-V": -0.59}], "agreement": {"margin": 0.05, "all methods": {"on_each_member's_sign": {"agree": 3, "disagree": 0}, "on_each_pair's_order": {"agree": 3, "disagree": 0}}, "rev-vdW-DF2 against r²SCAN+rVV10": {"on_each_member's_sign": {"agree": 3, "disagree": 0}, "on_each_pair's_order": {"agree": 3, "disagree": 0}, "mean_difference": 0.25, "mean_absolute_difference_as_percent_of_the_mean_size": 26.2, "mean_absolute_difference_in_changes_between_members_as_percent_of_their_mean_size": 19.5}, "RPBE-D3 against r²SCAN+rVV10": {"on_each_member's_sign": {"agree": 3, "disagree": 0}, "on_each_pair's_order": {"agree": 3, "disagree": 0}, "mean_difference": 0.46, "mean_absolute_difference_as_percent_of_the_mean_size": 48.3, "mean_absolute_difference_in_changes_between_members_as_percent_of_their_mean_size": 42.0}, "HSE06-D3 against r²SCAN+rVV10": {"on_each_member's_sign": {"agree": 3, "disagree": 0}, "on_each_pair's_order": {"agree": 3, "disagree": 0}, "mean_difference": 0.0633, "mean_absolute_difference_as_percent_of_the_mean_size": 6.6, "mean_absolute_difference_in_changes_between_members_as_percent_of_their_mean_size": 1.8}, "ωB97M-V against r²SCAN+rVV10": {"on_each_member's_sign": {"agree": 3, "disagree": 0}, "on_each_pair's_order": {"agree": 3, "disagree": 0}, "mean_difference": 0.00333, "mean_absolute_difference_as_percent_of_the_mean_size": 1.0, "mean_absolute_difference_in_changes_between_members_as_percent_of_their_mean_size": 1.8}}}]}